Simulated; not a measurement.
{"formula": "SnAs2O4", "space_group": "P2_1/c", "property": "band gap", "method": {"name": "HSE06, without phonons or spin–orbit coupling, but for the values that name the coupling", "program": "dft", "known_error": "In our tests on 150 semiconductors to which it gave 1 to 4 eV, HSE06 missed the measured gap by 0.3 eV on average, and was up to about 1 eV too narrow in ionic ones."}, "notes": ["The change that spin–orbit coupling makes to the gap is from HSE06 made self-consistent with it.", "Coordinates of k are in the reciprocal axes of the conventional cell."], "structure": {"cell": {"a": 7.123, "b": 11.925, "c": 6.046, "beta": 112.58}, "sites": [["Sn", "4e", 0.0084, 0.1614, 0.0778], ["As", "4e", 0.2905, 0.0875, 0.7112], ["As", "4e", 0.3767, 0.643, 0.0085], ["O", "4e", 0.1753, 0.1977, 0.5116], ["O", "4e", 0.1785, 0.7276, 0.8163], ["O", "4e", 0.2149, 0.524, 0.9913], ["O", "4e", 0.4504, 0.5988, 0.7655]], "relaxed_in": "r²SCAN", "starting_structure": "a guess, made by putting other elements into another crystal's structure, and relaxing or resizing it with learned potentials"}, "values": {"band_gap_eV": 3.46, "gap_type": "direct", "valence_top_at": "zone-boundary point k = (0.5, 0, 0)", "conduction_bottom_at": "zone-boundary point k = (0.5, 0, 0)", "least_direct_gap_eV": 3.46, "band_gap_with_spin_orbit_eV": 3.45, "least_direct_gap_with_spin_orbit_eV": 3.45}, "ground_state": {"method": "r²SCAN", "program": "dft", "energy_above_hull_meV_per_atom": 93, "band_gap_eV": 2.89, "band_gap_with_spin_orbit_eV": 2.88, "magnetic_order": "none"}, "notes_on_the_results": {"notes": ["The valence bands are as high at Γ, to within 0.01 eV."]}, "run_times": {"this_property": ["HSE06 single point with band energies, 2 runs (28 atoms): 20 s (10 k-points, bands at 1 k-point) and 57 s (24 k-points, bands at 6 k-points) on 16 vCPUs (AMD EPYC).", "HSE06+SOC single point with band energies (28 atoms, 10 k-points, bands at 1 k-point): 82 s on 32 vCPUs (AMD EPYC).", "Together these used 64 vCPU-minutes."]}}